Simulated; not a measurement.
{"series": "Local modes of C_As–Ga_As in zinc-blende GaAs, by charge", "what_changes": "the charge", "about": "These values are gathered from the members' own records, and the series may have further members that aren't given here. A pair of members is compared in the methods that have both. The methods disagree on it if two put it in opposite orders, each by more than any stated margin, and it's otherwise too close to tell if one is within that margin. Signs are counted likewise. A percentage is null where the mean size is within the margin. Agreement between methods doesn't show that they're right.", "quantities": [{"quantity": "the harmonic wavenumber of the highest local vibrational mode of the defect's light atoms and their neighbours, in cm⁻¹", "methods_and_checks": ["Plane-wave PAW DFT in VASP, by finite displacements, in cells of 64 to 224 sites. Each method relaxes the defect itself, on one fixed lattice. A mode counts as local only outside the host's phonon bands, so a defect with none may still vibrate faster than one whose mode lies in a gap between them. Another method's value is for the mode that is highest in r²SCAN, though it may not be that method's own highest. It's r²SCAN's value times their ratio, which may be from a smaller cell or fewer k-points. A small v is a vacancy. For modes of heavier atoms, r²SCAN passed a check against 45 measured lines in semiconductors, with none in an oxide. It found no mode for one. Its harmonic values of the rest were 2.0% off on average and 9% at worst, and its changes between defects in one host were 8% off, with the right sign in 269 of the 270 that were over 3%. HSE06 was about 2% off, and PBEsol and RPBE 3 to 4% too low."], "members": [{"member": "-1", "note": "In r²SCAN it lies 106% above the host's phonon bands. The light atom with the largest share is C (93%), which is nearest to Ga at 2.02 Å and Ga at 2.04 Å. Its form may be metastable in r²SCAN. A small gap between its levels may soften it. It's sensitive to the cell's size.", "r²SCAN": 587.0, "PBEsol": 576.0, "RPBE": 585.0}, {"member": "+1", "note": "In r²SCAN it lies 102% above the host's phonon bands. The light atom with the largest share is C (93%), which is nearest to Ga at 2.02 Å and Ga at 2.05 Å. Its form may be metastable in r²SCAN. Its spin is undecided.", "r²SCAN": 575.0, "HSE06": 594.0, "PBEsol": 560.0, "RPBE": 567.0}], "agreement": {"margin": 10.0, "all methods": {"on_each_member's_sign": {"agree": 2, "disagree": 0}, "on_each_pair's_order": {"agree": 1, "disagree": 0}}, "PBEsol against r²SCAN": {"on_each_member's_sign": {"agree": 2, "disagree": 0}, "on_each_pair's_order": {"agree": 1, "disagree": 0}, "mean_difference": -13.0, "mean_absolute_difference_as_percent_of_the_mean_size": 2.2, "mean_absolute_difference_in_changes_between_members_as_percent_of_their_mean_size": 33.3}, "RPBE against r²SCAN": {"on_each_member's_sign": {"agree": 2, "disagree": 0}, "on_each_pair's_order": {"agree": 1, "disagree": 0}, "mean_difference": -5.0, "mean_absolute_difference_as_percent_of_the_mean_size": 0.9, "mean_absolute_difference_in_changes_between_members_as_percent_of_their_mean_size": 50.0}}}]}